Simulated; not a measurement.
{"series": "Ordered monolayers: R = butyl; bare wurtzite ZnO(10-10); 3.98 molecules per nm²", "what_changes": "the head", "about": "These values are gathered from the members' own records, and the series may have further members that aren't given here. A pair of members is compared in the methods that have both. The methods disagree on it if two put it in opposite orders, each by more than any stated margin, and it's otherwise too close to tell if one is within that margin. Signs are counted likewise. A percentage is null where the mean size is within the margin. Agreement between methods doesn't show that they're right.", "quantities": [{"quantity": "the energy of the equation, per molecule, in eV", "methods_and_checks": ["Plane-wave PAW DFT in VASP 6.6.1, at 0 K with no vibrations. rev-vdW-DF2 relaxed the structures, and r²SCAN+rVV10, optB88-vdW and BEEF-vdW are single points on those. These calculations missed our marks against measured monolayers, as their changes of work function are off by 69 to 87%, mostly too negative, and their energies are unchecked. A second, harder search of 55 random layers found a packing over 0.1 eV lower for 3 of them, by up to 0.3 eV (16%). It moved their changes of work function, which depend strongly on the packing, by about 0.14 eV (12%) on average, and by up to 1.6 eV."], "members": [{"member": "R–COOH → RCOO* + H*", "rev-vdW-DF2": -2.34, "r²SCAN+rVV10": -2.53, "optB88-vdW": -2.6, "BEEF-vdW": -2.12}, {"member": "R–NH₂ → RNH₂*", "rev-vdW-DF2": -1.62, "r²SCAN+rVV10": -1.74, "optB88-vdW": -1.81, "BEEF-vdW": -1.26}, {"member": "R–OH → RO* + H*", "note": "Protons moved as it relaxed. In each cell the molecules have given 1 to the face, where by the equation they give 2. The values are of the relaxed structure.", "rev-vdW-DF2": -1.64, "r²SCAN+rVV10": -1.77, "optB88-vdW": -1.85, "BEEF-vdW": -1.32}, {"member": "R–PO(OH)₂ → RPO₃H* + H*", "note": "A proton has passed between the cell's heads, which hold 0 and 2 acidic H, so the equation gives only their average form.", "rev-vdW-DF2": -3.15, "r²SCAN+rVV10": -3.41, "optB88-vdW": -3.42, "BEEF-vdW": -2.77}, {"member": "R–SH → RS* + H*", "rev-vdW-DF2": -2.1, "r²SCAN+rVV10": -2.26, "optB88-vdW": -2.29, "BEEF-vdW": -1.85}, {"member": "R–SO₃H → RSO₃* + H*", "rev-vdW-DF2": -2.76, "r²SCAN+rVV10": -3.01, "optB88-vdW": -3.05, "BEEF-vdW": -2.56}], "agreement": {"margin": 0.1, "all methods": {"on_each_member's_sign": {"agree": 6, "disagree": 0}, "on_each_pair's_order": {"agree": 14, "disagree": 0, "too_close_to_tell": 1}}, "r²SCAN+rVV10 against rev-vdW-DF2": {"on_each_member's_sign": {"agree": 6, "disagree": 0}, "on_each_pair's_order": {"agree": 14, "disagree": 0, "too_close_to_tell": 1}, "mean_difference": -0.185, "mean_absolute_difference_as_percent_of_the_mean_size": 8.2, "mean_absolute_difference_in_changes_between_members_as_percent_of_their_mean_size": 9.7}, "optB88-vdW against rev-vdW-DF2": {"on_each_member's_sign": {"agree": 6, "disagree": 0}, "on_each_pair's_order": {"agree": 14, "disagree": 0, "too_close_to_tell": 1}, "mean_difference": -0.235, "mean_absolute_difference_as_percent_of_the_mean_size": 10.4, "mean_absolute_difference_in_changes_between_members_as_percent_of_their_mean_size": 7.0}, "BEEF-vdW against rev-vdW-DF2": {"on_each_member's_sign": {"agree": 6, "disagree": 0}, "on_each_pair's_order": {"agree": 14, "disagree": 0, "too_close_to_tell": 1}, "mean_difference": 0.288, "mean_absolute_difference_as_percent_of_the_mean_size": 12.7, "mean_absolute_difference_in_changes_between_members_as_percent_of_their_mean_size": 12.4}}}, {"quantity": "the change of work function, in eV", "methods_and_checks": ["Plane-wave PAW DFT in VASP 6.6.1, at 0 K with no vibrations. rev-vdW-DF2 relaxed the structures, and r²SCAN+rVV10, optB88-vdW and BEEF-vdW are single points on those. These calculations missed our marks against measured monolayers, as their changes of work function are off by 69 to 87%, mostly too negative, and their energies are unchecked. A second, harder search of 55 random layers found a packing over 0.1 eV lower for 3 of them, by up to 0.3 eV (16%). It moved their changes of work function, which depend strongly on the packing, by about 0.14 eV (12%) on average, and by up to 1.6 eV."], "members": [{"member": "R–COOH → RCOO* + H*", "rev-vdW-DF2": -0.56, "r²SCAN+rVV10": -0.49, "optB88-vdW": -0.55, "BEEF-vdW": -0.44}, {"member": "R–NH₂ → RNH₂*", "rev-vdW-DF2": -2.46, "r²SCAN+rVV10": -2.45, "optB88-vdW": -2.47, "BEEF-vdW": -2.43}, {"member": "R–OH → RO* + H*", "note": "Protons moved as it relaxed. In each cell the molecules have given 1 to the face, where by the equation they give 2. The values are of the relaxed structure.", "rev-vdW-DF2": -0.98, "r²SCAN+rVV10": -0.94, "optB88-vdW": -0.98, "BEEF-vdW": -0.92}, {"member": "R–PO(OH)₂ → RPO₃H* + H*", "note": "A proton has passed between the cell's heads, which hold 0 and 2 acidic H, so the equation gives only their average form.", "rev-vdW-DF2": -0.3, "r²SCAN+rVV10": -0.19, "optB88-vdW": -0.29, "BEEF-vdW": -0.16}, {"member": "R–SH → RS* + H*", "rev-vdW-DF2": -0.7, "r²SCAN+rVV10": -0.6, "optB88-vdW": -0.69, "BEEF-vdW": -0.57}, {"member": "R–SO₃H → RSO₃* + H*", "rev-vdW-DF2": -0.09, "r²SCAN+rVV10": 0.0, "optB88-vdW": -0.09, "BEEF-vdW": 0.05}], "agreement": {"margin": 0.3, "all methods": {"on_each_member's_sign": {"agree": 4, "disagree": 0, "too_close_to_tell": 2}, "on_each_pair's_order": {"agree": 11, "disagree": 0, "too_close_to_tell": 4}}, "r²SCAN+rVV10 against rev-vdW-DF2": {"on_each_member's_sign": {"agree": 4, "disagree": 0, "too_close_to_tell": 2}, "on_each_pair's_order": {"agree": 11, "disagree": 0, "too_close_to_tell": 4}, "mean_difference": 0.07, "mean_absolute_difference_as_percent_of_the_mean_size": 8.3, "mean_absolute_difference_in_changes_between_members_as_percent_of_their_mean_size": 5.0}, "optB88-vdW against rev-vdW-DF2": {"on_each_member's_sign": {"agree": 4, "disagree": 0, "too_close_to_tell": 2}, "on_each_pair's_order": {"agree": 11, "disagree": 0, "too_close_to_tell": 4}, "mean_difference": 0.00333, "mean_absolute_difference_as_percent_of_the_mean_size": 0.8, "mean_absolute_difference_in_changes_between_members_as_percent_of_their_mean_size": 1.0}, "BEEF-vdW against rev-vdW-DF2": {"on_each_member's_sign": {"agree": 4, "disagree": 0, "too_close_to_tell": 2}, "on_each_pair's_order": {"agree": 11, "disagree": 0, "too_close_to_tell": 4}, "mean_difference": 0.103, "mean_absolute_difference_as_percent_of_the_mean_size": 12.2, "mean_absolute_difference_in_changes_between_members_as_percent_of_their_mean_size": 5.7}}}]}